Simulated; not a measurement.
{"series": "Thermal ALD from CoCp(CO)2 and Si2Cl6 and then H2", "what_changes": "the film or its face", "about": "These values are gathered from the members' own records, and the series may have further members that aren't given here. A pair of members is compared in the methods that have both. The methods disagree on it if two put it in opposite orders, each by more than any stated margin, and it's otherwise too close to tell if one is within that margin. Signs are counted likewise. A percentage is null where the mean size is within the margin. Agreement between methods doesn't show that they're right.", "quantities": [{"quantity": "the lowest temperature at which the precursor by itself goes on depositing its metal, or a carbide, nitride, oxide or phosphide of it, in K", "methods_and_checks": ["Our own mean-field simulations of thermal ALD on one face of the film, every 25 °C from 50 to 650 °C, with rate constants from plane-wave DFT: rev-vdW-DF2's structures and vibrations, and each functional's single points. Doses are 10 Pa of the precursor for 2 s and 100 Pa of each co-reactant for 10 s. optB88-vdW is close kin to rev-vdW-DF2, and RPBE has no dispersion, which can give a molecule a false barrier to landing. The model has only the film's own surface and buries free carbon only where a quantity says so, so it can miss the decomposition that ends a real window. It assumes that by-products never return, so that an uphill cycle can run, that a dose of Si or B limits itself, and that just one layer of a compound film can react in a cycle, and mixes freely. It also assumes that H and a co-reactant's own species don't crowd the precursor's, though in DFT's layers they do. Many windows rest on that, so a note gives rev-vdW-DF2's value with shared crowding where it differs. Each cycle has its own list of steps, whose choice can change a carbon-bearing precursor's growth hundreds of times, and decide whether there is any. A full layer can jam, since a step's products need their whole size in it, which can give a false lack of growth. Growth can be very sensitive to those sizes: making one residue 7% smaller cut one cycle's a hundredfold, and giving fragments that differ only in H their own sizes, in place of one, moved some onsets by over 200 K, in several functionals alike. Growth counts as the film's where it's near its composition, the precursor doesn't go on depositing with its residues, and no one foreign solid stays favoured, with over one atom a nm² of its foreign elements on the face, through all the doses (in unlimited growth, the precursor's) of the last cycle, or of most of the last ones where they swing. One usually is after some dose, so a real film may be impure. Growth doesn't count as self-limited where a longer dose of the precursor, or of a co-reactant with Al or Zn, was found to raise the deposit steeply, to several layers. All four functionals put every checked deposition from a halide, a carbonyl or RuO4 too far uphill, by about half of its enthalpy's mean size, so a lack of growth, or etching, may be false even where they agree. This model missed our pass mark against published processes (70% of each outcome right, and temperatures within 50 K, better than guessing their median and 75% in order). So did an earlier version, whose cases guided its changes. It ran at its own doses, on flat faces, and is fitted to no case, but wasn't built blind to any. Growth counted, self-limited or not, at any temperature that the paper tried, unless one foreign solid stayed favoured. The figures are rev-vdW-DF2's. Its new cases are too few for a pass. Of 6 processes that grew the metal, it grew it in 3, but all of those are just old cases with one more dose. In 6 that grew an oxide or a nitride, it grew no metal, but nothing else either. For 7 precursors, its temperatures of decomposition were a mean 219 K from the published ones (42% of the absolute temperature; +162 K with its sign), or 120 K (23%; +40 K) if their carbon can become graphite, against 85 K for guessing their median. Many of the published ones are only upper bounds, and one is disputed. On the old cases, which are no test of the changes, it grew the metal in 19 of the 24 that did (RPBE in 4, and rev-vdW-DF2 in 2 if every adsorbate crowds every other), and wrongly in 3 of the 11 that didn't. It was off by 78 K (16%; +58 K) in 18 lowest reported temperatures of growth, against 47 K for guessing, and by 267 K (50%; +255 K) in 8 of decomposition, or 126 K (24%; +37 K) with graphite, against 86 K. Temperatures outside 50 to 650 °C count as those ends, and without graphite 9 of the 15 precursors didn't decompose below 650 °C. Most of the processes that grew the metal burn the ligands of Ru, Rh or Ir, and none confirms the model's growth from a chloride, or of a silicide or an aluminide. The model also missed our pass mark on published processes for Co, Cu, Ni, Pt, W and four nitrides, with no silicide or aluminide among them. They were listed beforehand, but the model was then changed after runs on closely related cycles, and a few weren't calculated. In rev-vdW-DF2 it grew the metal in 13 of 15 that did (7 if every adsorbate crowds every other, and 4 in RPBE), though two of those were only a Cu precursor's own decomposition. The count stayed at 13 until more of nitrogen's steps were added, which made it 14, but that came after these results had been seen, so the gain is no test. It grew the metal in just 2 of 12 more that had been set aside as poorer tests. It grew a conducting nitride in 2 of 10 that did, and only from 450 °C. Of 28 that gave an oxide, another nitride or nothing, it wrongly grew the conductor in 11 (4 with that crowding), and nothing in 14. With O₂ or O₃ as the only co-reactant, all 12 processes of Co, Cu, Ni and W really gave oxides, but it gave the metal in 7. It was off by a mean 122 K (23% of the absolute temperature; +89 K with its sign) in 11 lowest reported temperatures of growth, most of all on the nitrides, against 79 K for guessing their median. In 11 temperatures of decomposition, many only bounds and none on Cu or Ni, it was off by 264 K (51%; +264 K), or 135 K (26%; +84 K) with graphite, against 66 K. Those figures count as 650 °C the 2 that didn't grow below that, and the 7 that didn't decompose (1 with graphite)."], "members": [{"member": "CoSi(100)", "note": "No temperature can be given in r²SCAN+rVV10 and RPBE. With shared crowding, 748 K. Any metal from the precursor by itself grows at this compound face's rates, though it would soon cover the face, so such growth may be false. The precursor's carbon has no sink in the model's main runs, so any that stays shuts the face, and limits the growth by assumption. A lack of deposition by the precursor alone, or a window's upper end, is therefore no sign that it's stable. In the other limit, if its carbon can also become graphite with no barrier, which may be too easy, the precursor alone first goes on depositing at 425 °C in rev-vdW-DF2. Only bare C atoms and chains become graphite, so any other fragments can jam the face, and delay that by over 100 K.", "rev-vdW-DF2": 848.0, "optB88-vdW": 748.0}, {"member": "CoSi₂(110)", "note": "No temperature can be given in rev-vdW-DF2, r²SCAN+rVV10, optB88-vdW and RPBE. As the precursor lands, a ligand already lets go of much of its hold on the metal, so its binding includes that, and its first barriers aren't those of the whole molecule. Whether a search finds such a form is partly chance, and can make similar precursors' binding differ by over 2 eV. The precursor's carbon has no sink in the model's main runs, so any that stays shuts the face, and limits the growth by assumption. A lack of deposition by the precursor alone, or a window's upper end, is therefore no sign that it's stable. In the other limit, if its carbon can also become graphite with no barrier, which may be too easy, the precursor alone first goes on depositing at 450 °C in rev-vdW-DF2. Only bare C atoms and chains become graphite, so any other fragments can jam the face, and delay that by over 100 K."}, {"member": "CoSi₂(111)", "note": "No temperature can be given in RPBE. With shared crowding, 723 K. Any metal from the precursor by itself grows at this compound face's rates, though it would soon cover the face, so such growth may be false. The precursor's carbon has no sink in the model's main runs, so any that stays shuts the face, and limits the growth by assumption. A lack of deposition by the precursor alone, or a window's upper end, is therefore no sign that it's stable. In the other limit, if its carbon can also become graphite with no barrier, which may be too easy, the precursor alone first goes on depositing at 375 °C in rev-vdW-DF2. Only bare C atoms and chains become graphite, so any other fragments can jam the face, and delay that by over 100 K.", "rev-vdW-DF2": 823.0, "r²SCAN+rVV10": 798.0, "optB88-vdW": 848.0}], "agreement": {"margin": 25.0, "all methods": {"on_each_member's_sign": {"agree": 2, "disagree": 0}, "on_each_pair's_order": {"agree": 0, "disagree": 0, "too_close_to_tell": 1}}, "optB88-vdW against rev-vdW-DF2": {"on_each_member's_sign": {"agree": 2, "disagree": 0}, "on_each_pair's_order": {"agree": 0, "disagree": 0, "too_close_to_tell": 1}, "mean_difference": -37.5, "mean_absolute_difference_as_percent_of_the_mean_size": 7.5, "mean_absolute_difference_in_changes_between_members_as_percent_of_their_mean_size": null}}}, {"quantity": "the lowest temperature at which one dose of the precursor by itself leaves a C atom a nm² in broken ligands, in K", "methods_and_checks": ["Our own mean-field simulations of thermal ALD on one face of the film, every 25 °C from 50 to 650 °C, with rate constants from plane-wave DFT: rev-vdW-DF2's structures and vibrations, and each functional's single points. Doses are 10 Pa of the precursor for 2 s and 100 Pa of each co-reactant for 10 s. optB88-vdW is close kin to rev-vdW-DF2, and RPBE has no dispersion, which can give a molecule a false barrier to landing. The model has only the film's own surface and buries free carbon only where a quantity says so, so it can miss the decomposition that ends a real window. It assumes that by-products never return, so that an uphill cycle can run, that a dose of Si or B limits itself, and that just one layer of a compound film can react in a cycle, and mixes freely. It also assumes that H and a co-reactant's own species don't crowd the precursor's, though in DFT's layers they do. Many windows rest on that, so a note gives rev-vdW-DF2's value with shared crowding where it differs. Each cycle has its own list of steps, whose choice can change a carbon-bearing precursor's growth hundreds of times, and decide whether there is any. A full layer can jam, since a step's products need their whole size in it, which can give a false lack of growth. Growth can be very sensitive to those sizes: making one residue 7% smaller cut one cycle's a hundredfold, and giving fragments that differ only in H their own sizes, in place of one, moved some onsets by over 200 K, in several functionals alike. Growth counts as the film's where it's near its composition, the precursor doesn't go on depositing with its residues, and no one foreign solid stays favoured, with over one atom a nm² of its foreign elements on the face, through all the doses (in unlimited growth, the precursor's) of the last cycle, or of most of the last ones where they swing. One usually is after some dose, so a real film may be impure. Growth doesn't count as self-limited where a longer dose of the precursor, or of a co-reactant with Al or Zn, was found to raise the deposit steeply, to several layers. All four functionals put every checked deposition from a halide, a carbonyl or RuO4 too far uphill, by about half of its enthalpy's mean size, so a lack of growth, or etching, may be false even where they agree. This model missed our pass mark against published processes (70% of each outcome right, and temperatures within 50 K, better than guessing their median and 75% in order). So did an earlier version, whose cases guided its changes. It ran at its own doses, on flat faces, and is fitted to no case, but wasn't built blind to any. Growth counted, self-limited or not, at any temperature that the paper tried, unless one foreign solid stayed favoured. The figures are rev-vdW-DF2's. Its new cases are too few for a pass. Of 6 processes that grew the metal, it grew it in 3, but all of those are just old cases with one more dose. In 6 that grew an oxide or a nitride, it grew no metal, but nothing else either. For 7 precursors, its temperatures of decomposition were a mean 219 K from the published ones (42% of the absolute temperature; +162 K with its sign), or 120 K (23%; +40 K) if their carbon can become graphite, against 85 K for guessing their median. Many of the published ones are only upper bounds, and one is disputed. On the old cases, which are no test of the changes, it grew the metal in 19 of the 24 that did (RPBE in 4, and rev-vdW-DF2 in 2 if every adsorbate crowds every other), and wrongly in 3 of the 11 that didn't. It was off by 78 K (16%; +58 K) in 18 lowest reported temperatures of growth, against 47 K for guessing, and by 267 K (50%; +255 K) in 8 of decomposition, or 126 K (24%; +37 K) with graphite, against 86 K. Temperatures outside 50 to 650 °C count as those ends, and without graphite 9 of the 15 precursors didn't decompose below 650 °C. Most of the processes that grew the metal burn the ligands of Ru, Rh or Ir, and none confirms the model's growth from a chloride, or of a silicide or an aluminide. The model also missed our pass mark on published processes for Co, Cu, Ni, Pt, W and four nitrides, with no silicide or aluminide among them. They were listed beforehand, but the model was then changed after runs on closely related cycles, and a few weren't calculated. In rev-vdW-DF2 it grew the metal in 13 of 15 that did (7 if every adsorbate crowds every other, and 4 in RPBE), though two of those were only a Cu precursor's own decomposition. The count stayed at 13 until more of nitrogen's steps were added, which made it 14, but that came after these results had been seen, so the gain is no test. It grew the metal in just 2 of 12 more that had been set aside as poorer tests. It grew a conducting nitride in 2 of 10 that did, and only from 450 °C. Of 28 that gave an oxide, another nitride or nothing, it wrongly grew the conductor in 11 (4 with that crowding), and nothing in 14. With O₂ or O₃ as the only co-reactant, all 12 processes of Co, Cu, Ni and W really gave oxides, but it gave the metal in 7. It was off by a mean 122 K (23% of the absolute temperature; +89 K with its sign) in 11 lowest reported temperatures of growth, most of all on the nitrides, against 79 K for guessing their median. In 11 temperatures of decomposition, many only bounds and none on Cu or Ni, it was off by 264 K (51%; +264 K), or 135 K (26%; +84 K) with graphite, against 66 K. Those figures count as 650 °C the 2 that didn't grow below that, and the 7 that didn't decompose (1 with graphite)."], "members": [{"member": "CoSi(100)", "note": "Perhaps lower in rev-vdW-DF2, r²SCAN+rVV10, optB88-vdW and RPBE. Any metal from the precursor by itself grows at this compound face's rates, though it would soon cover the face, so such growth may be false. The precursor's carbon has no sink in the model's main runs, so any that stays shuts the face, and limits the growth by assumption. A lack of deposition by the precursor alone, or a window's upper end, is therefore no sign that it's stable. In the other limit, if its carbon can also become graphite with no barrier, which may be too easy, the precursor alone first goes on depositing at 425 °C in rev-vdW-DF2. Only bare C atoms and chains become graphite, so any other fragments can jam the face, and delay that by over 100 K.", "rev-vdW-DF2": 323.0, "r²SCAN+rVV10": 323.0, "optB88-vdW": 323.0, "RPBE": 323.0}, {"member": "CoSi₂(110)", "note": "Perhaps lower in rev-vdW-DF2, r²SCAN+rVV10, optB88-vdW and RPBE. As the precursor lands, a ligand already lets go of much of its hold on the metal, so its binding includes that, and its first barriers aren't those of the whole molecule. Whether a search finds such a form is partly chance, and can make similar precursors' binding differ by over 2 eV. The precursor's carbon has no sink in the model's main runs, so any that stays shuts the face, and limits the growth by assumption. A lack of deposition by the precursor alone, or a window's upper end, is therefore no sign that it's stable. In the other limit, if its carbon can also become graphite with no barrier, which may be too easy, the precursor alone first goes on depositing at 450 °C in rev-vdW-DF2. Only bare C atoms and chains become graphite, so any other fragments can jam the face, and delay that by over 100 K.", "rev-vdW-DF2": 323.0, "r²SCAN+rVV10": 323.0, "optB88-vdW": 323.0, "RPBE": 323.0}, {"member": "CoSi₂(111)", "note": "None up to 923 K in RPBE. Perhaps lower in rev-vdW-DF2, r²SCAN+rVV10 and optB88-vdW. Any metal from the precursor by itself grows at this compound face's rates, though it would soon cover the face, so such growth may be false. The precursor's carbon has no sink in the model's main runs, so any that stays shuts the face, and limits the growth by assumption. A lack of deposition by the precursor alone, or a window's upper end, is therefore no sign that it's stable. In the other limit, if its carbon can also become graphite with no barrier, which may be too easy, the precursor alone first goes on depositing at 375 °C in rev-vdW-DF2. Only bare C atoms and chains become graphite, so any other fragments can jam the face, and delay that by over 100 K.", "rev-vdW-DF2": 323.0, "r²SCAN+rVV10": 323.0, "optB88-vdW": 323.0}], "agreement": {"margin": 25.0, "all methods but RPBE": {"on_each_member's_sign": {"agree": 3, "disagree": 0}, "on_each_pair's_order": {"agree": 0, "disagree": 0, "too_close_to_tell": 3}}, "all methods": {"on_each_member's_sign": {"agree": 3, "disagree": 0}, "on_each_pair's_order": {"agree": 0, "disagree": 0, "too_close_to_tell": 3}}, "r²SCAN+rVV10 against rev-vdW-DF2": {"on_each_member's_sign": {"agree": 3, "disagree": 0}, "on_each_pair's_order": {"agree": 0, "disagree": 0, "too_close_to_tell": 3}, "mean_difference": 0.0, "mean_absolute_difference_as_percent_of_the_mean_size": 0.0, "mean_absolute_difference_in_changes_between_members_as_percent_of_their_mean_size": null}, "optB88-vdW against rev-vdW-DF2": {"on_each_member's_sign": {"agree": 3, "disagree": 0}, "on_each_pair's_order": {"agree": 0, "disagree": 0, "too_close_to_tell": 3}, "mean_difference": 0.0, "mean_absolute_difference_as_percent_of_the_mean_size": 0.0, "mean_absolute_difference_in_changes_between_members_as_percent_of_their_mean_size": null}, "RPBE against rev-vdW-DF2": {"on_each_member's_sign": {"agree": 2, "disagree": 0}, "on_each_pair's_order": {"agree": 0, "disagree": 0, "too_close_to_tell": 1}, "mean_difference": 0.0, "mean_absolute_difference_as_percent_of_the_mean_size": 0.0, "mean_absolute_difference_in_changes_between_members_as_percent_of_their_mean_size": null}}}, {"quantity": "the lowest temperature at which the precursor by itself goes on depositing if its carbon can also become graphite with no barrier, in K", "methods_and_checks": ["Our own mean-field simulations of thermal ALD on one face of the film, every 25 °C from 50 to 650 °C, with rate constants from plane-wave DFT: rev-vdW-DF2's structures and vibrations, and each functional's single points. Doses are 10 Pa of the precursor for 2 s and 100 Pa of each co-reactant for 10 s. optB88-vdW is close kin to rev-vdW-DF2, and RPBE has no dispersion, which can give a molecule a false barrier to landing. The model has only the film's own surface and buries free carbon only where a quantity says so, so it can miss the decomposition that ends a real window. It assumes that by-products never return, so that an uphill cycle can run, that a dose of Si or B limits itself, and that just one layer of a compound film can react in a cycle, and mixes freely. It also assumes that H and a co-reactant's own species don't crowd the precursor's, though in DFT's layers they do. Many windows rest on that, so a note gives rev-vdW-DF2's value with shared crowding where it differs. Each cycle has its own list of steps, whose choice can change a carbon-bearing precursor's growth hundreds of times, and decide whether there is any. A full layer can jam, since a step's products need their whole size in it, which can give a false lack of growth. Growth can be very sensitive to those sizes: making one residue 7% smaller cut one cycle's a hundredfold, and giving fragments that differ only in H their own sizes, in place of one, moved some onsets by over 200 K, in several functionals alike. Growth counts as the film's where it's near its composition, the precursor doesn't go on depositing with its residues, and no one foreign solid stays favoured, with over one atom a nm² of its foreign elements on the face, through all the doses (in unlimited growth, the precursor's) of the last cycle, or of most of the last ones where they swing. One usually is after some dose, so a real film may be impure. Growth doesn't count as self-limited where a longer dose of the precursor, or of a co-reactant with Al or Zn, was found to raise the deposit steeply, to several layers. All four functionals put every checked deposition from a halide, a carbonyl or RuO4 too far uphill, by about half of its enthalpy's mean size, so a lack of growth, or etching, may be false even where they agree. This model missed our pass mark against published processes (70% of each outcome right, and temperatures within 50 K, better than guessing their median and 75% in order). So did an earlier version, whose cases guided its changes. It ran at its own doses, on flat faces, and is fitted to no case, but wasn't built blind to any. Growth counted, self-limited or not, at any temperature that the paper tried, unless one foreign solid stayed favoured. The figures are rev-vdW-DF2's. Its new cases are too few for a pass. Of 6 processes that grew the metal, it grew it in 3, but all of those are just old cases with one more dose. In 6 that grew an oxide or a nitride, it grew no metal, but nothing else either. For 7 precursors, its temperatures of decomposition were a mean 219 K from the published ones (42% of the absolute temperature; +162 K with its sign), or 120 K (23%; +40 K) if their carbon can become graphite, against 85 K for guessing their median. Many of the published ones are only upper bounds, and one is disputed. On the old cases, which are no test of the changes, it grew the metal in 19 of the 24 that did (RPBE in 4, and rev-vdW-DF2 in 2 if every adsorbate crowds every other), and wrongly in 3 of the 11 that didn't. It was off by 78 K (16%; +58 K) in 18 lowest reported temperatures of growth, against 47 K for guessing, and by 267 K (50%; +255 K) in 8 of decomposition, or 126 K (24%; +37 K) with graphite, against 86 K. Temperatures outside 50 to 650 °C count as those ends, and without graphite 9 of the 15 precursors didn't decompose below 650 °C. Most of the processes that grew the metal burn the ligands of Ru, Rh or Ir, and none confirms the model's growth from a chloride, or of a silicide or an aluminide. The model also missed our pass mark on published processes for Co, Cu, Ni, Pt, W and four nitrides, with no silicide or aluminide among them. They were listed beforehand, but the model was then changed after runs on closely related cycles, and a few weren't calculated. In rev-vdW-DF2 it grew the metal in 13 of 15 that did (7 if every adsorbate crowds every other, and 4 in RPBE), though two of those were only a Cu precursor's own decomposition. The count stayed at 13 until more of nitrogen's steps were added, which made it 14, but that came after these results had been seen, so the gain is no test. It grew the metal in just 2 of 12 more that had been set aside as poorer tests. It grew a conducting nitride in 2 of 10 that did, and only from 450 °C. Of 28 that gave an oxide, another nitride or nothing, it wrongly grew the conductor in 11 (4 with that crowding), and nothing in 14. With O₂ or O₃ as the only co-reactant, all 12 processes of Co, Cu, Ni and W really gave oxides, but it gave the metal in 7. It was off by a mean 122 K (23% of the absolute temperature; +89 K with its sign) in 11 lowest reported temperatures of growth, most of all on the nitrides, against 79 K for guessing their median. In 11 temperatures of decomposition, many only bounds and none on Cu or Ni, it was off by 264 K (51%; +264 K), or 135 K (26%; +84 K) with graphite, against 66 K. Those figures count as 650 °C the 2 that didn't grow below that, and the 7 that didn't decompose (1 with graphite)."], "members": [{"member": "CoSi(100)", "note": "Any metal from the precursor by itself grows at this compound face's rates, though it would soon cover the face, so such growth may be false. The precursor's carbon has no sink in the model's main runs, so any that stays shuts the face, and limits the growth by assumption. A lack of deposition by the precursor alone, or a window's upper end, is therefore no sign that it's stable. In the other limit, if its carbon can also become graphite with no barrier, which may be too easy, the precursor alone first goes on depositing at 425 °C in rev-vdW-DF2. Only bare C atoms and chains become graphite, so any other fragments can jam the face, and delay that by over 100 K.", "rev-vdW-DF2": 698.0, "r²SCAN+rVV10": 723.0, "optB88-vdW": 673.0, "RPBE": 598.0}, {"member": "CoSi₂(110)", "note": "With shared crowding, 748 K. As the precursor lands, a ligand already lets go of much of its hold on the metal, so its binding includes that, and its first barriers aren't those of the whole molecule. Whether a search finds such a form is partly chance, and can make similar precursors' binding differ by over 2 eV. The precursor's carbon has no sink in the model's main runs, so any that stays shuts the face, and limits the growth by assumption. A lack of deposition by the precursor alone, or a window's upper end, is therefore no sign that it's stable. In the other limit, if its carbon can also become graphite with no barrier, which may be too easy, the precursor alone first goes on depositing at 450 °C in rev-vdW-DF2. Only bare C atoms and chains become graphite, so any other fragments can jam the face, and delay that by over 100 K.", "rev-vdW-DF2": 723.0, "r²SCAN+rVV10": 748.0, "optB88-vdW": 748.0, "RPBE": 898.0}, {"member": "CoSi₂(111)", "note": "No temperature can be given in RPBE. With shared crowding, 673 K. Any metal from the precursor by itself grows at this compound face's rates, though it would soon cover the face, so such growth may be false. The precursor's carbon has no sink in the model's main runs, so any that stays shuts the face, and limits the growth by assumption. A lack of deposition by the precursor alone, or a window's upper end, is therefore no sign that it's stable. In the other limit, if its carbon can also become graphite with no barrier, which may be too easy, the precursor alone first goes on depositing at 375 °C in rev-vdW-DF2. Only bare C atoms and chains become graphite, so any other fragments can jam the face, and delay that by over 100 K.", "rev-vdW-DF2": 648.0, "r²SCAN+rVV10": 623.0, "optB88-vdW": 623.0}], "agreement": {"margin": 25.0, "all methods but RPBE": {"on_each_member's_sign": {"agree": 3, "disagree": 0}, "on_each_pair's_order": {"agree": 2, "disagree": 0, "too_close_to_tell": 1}}, "all methods": {"on_each_member's_sign": {"agree": 3, "disagree": 0}, "on_each_pair's_order": {"agree": 2, "disagree": 0, "too_close_to_tell": 1}}, "r²SCAN+rVV10 against rev-vdW-DF2": {"on_each_member's_sign": {"agree": 3, "disagree": 0}, "on_each_pair's_order": {"agree": 2, "disagree": 0, "too_close_to_tell": 1}, "mean_difference": 8.33, "mean_absolute_difference_as_percent_of_the_mean_size": 3.6, "mean_absolute_difference_in_changes_between_members_as_percent_of_their_mean_size": 66.7}, "optB88-vdW against rev-vdW-DF2": {"on_each_member's_sign": {"agree": 3, "disagree": 0}, "on_each_pair's_order": {"agree": 2, "disagree": 0, "too_close_to_tell": 1}, "mean_difference": -8.33, "mean_absolute_difference_as_percent_of_the_mean_size": 3.6, "mean_absolute_difference_in_changes_between_members_as_percent_of_their_mean_size": 66.7}, "RPBE against rev-vdW-DF2": {"on_each_member's_sign": {"agree": 2, "disagree": 0}, "on_each_pair's_order": {"agree": 0, "disagree": 0, "too_close_to_tell": 1}, "mean_difference": 37.5, "mean_absolute_difference_as_percent_of_the_mean_size": 19.4, "mean_absolute_difference_in_changes_between_members_as_percent_of_their_mean_size": null}}}, {"quantity": "the width of the film's window of self-limited growth up to 400 °C, in K (25 for each temperature in it)", "methods_and_checks": ["Our own mean-field simulations of thermal ALD on one face of the film, every 25 °C from 50 to 650 °C, with rate constants from plane-wave DFT: rev-vdW-DF2's structures and vibrations, and each functional's single points. Doses are 10 Pa of the precursor for 2 s and 100 Pa of each co-reactant for 10 s. optB88-vdW is close kin to rev-vdW-DF2, and RPBE has no dispersion, which can give a molecule a false barrier to landing. The model has only the film's own surface and buries free carbon only where a quantity says so, so it can miss the decomposition that ends a real window. It assumes that by-products never return, so that an uphill cycle can run, that a dose of Si or B limits itself, and that just one layer of a compound film can react in a cycle, and mixes freely. It also assumes that H and a co-reactant's own species don't crowd the precursor's, though in DFT's layers they do. Many windows rest on that, so a note gives rev-vdW-DF2's value with shared crowding where it differs. Each cycle has its own list of steps, whose choice can change a carbon-bearing precursor's growth hundreds of times, and decide whether there is any. A full layer can jam, since a step's products need their whole size in it, which can give a false lack of growth. Growth can be very sensitive to those sizes: making one residue 7% smaller cut one cycle's a hundredfold, and giving fragments that differ only in H their own sizes, in place of one, moved some onsets by over 200 K, in several functionals alike. Growth counts as the film's where it's near its composition, the precursor doesn't go on depositing with its residues, and no one foreign solid stays favoured, with over one atom a nm² of its foreign elements on the face, through all the doses (in unlimited growth, the precursor's) of the last cycle, or of most of the last ones where they swing. One usually is after some dose, so a real film may be impure. Growth doesn't count as self-limited where a longer dose of the precursor, or of a co-reactant with Al or Zn, was found to raise the deposit steeply, to several layers. All four functionals put every checked deposition from a halide, a carbonyl or RuO4 too far uphill, by about half of its enthalpy's mean size, so a lack of growth, or etching, may be false even where they agree. This model missed our pass mark against published processes (70% of each outcome right, and temperatures within 50 K, better than guessing their median and 75% in order). So did an earlier version, whose cases guided its changes. It ran at its own doses, on flat faces, and is fitted to no case, but wasn't built blind to any. Growth counted, self-limited or not, at any temperature that the paper tried, unless one foreign solid stayed favoured. The figures are rev-vdW-DF2's. Its new cases are too few for a pass. Of 6 processes that grew the metal, it grew it in 3, but all of those are just old cases with one more dose. In 6 that grew an oxide or a nitride, it grew no metal, but nothing else either. For 7 precursors, its temperatures of decomposition were a mean 219 K from the published ones (42% of the absolute temperature; +162 K with its sign), or 120 K (23%; +40 K) if their carbon can become graphite, against 85 K for guessing their median. Many of the published ones are only upper bounds, and one is disputed. On the old cases, which are no test of the changes, it grew the metal in 19 of the 24 that did (RPBE in 4, and rev-vdW-DF2 in 2 if every adsorbate crowds every other), and wrongly in 3 of the 11 that didn't. It was off by 78 K (16%; +58 K) in 18 lowest reported temperatures of growth, against 47 K for guessing, and by 267 K (50%; +255 K) in 8 of decomposition, or 126 K (24%; +37 K) with graphite, against 86 K. Temperatures outside 50 to 650 °C count as those ends, and without graphite 9 of the 15 precursors didn't decompose below 650 °C. Most of the processes that grew the metal burn the ligands of Ru, Rh or Ir, and none confirms the model's growth from a chloride, or of a silicide or an aluminide. The model also missed our pass mark on published processes for Co, Cu, Ni, Pt, W and four nitrides, with no silicide or aluminide among them. They were listed beforehand, but the model was then changed after runs on closely related cycles, and a few weren't calculated. In rev-vdW-DF2 it grew the metal in 13 of 15 that did (7 if every adsorbate crowds every other, and 4 in RPBE), though two of those were only a Cu precursor's own decomposition. The count stayed at 13 until more of nitrogen's steps were added, which made it 14, but that came after these results had been seen, so the gain is no test. It grew the metal in just 2 of 12 more that had been set aside as poorer tests. It grew a conducting nitride in 2 of 10 that did, and only from 450 °C. Of 28 that gave an oxide, another nitride or nothing, it wrongly grew the conductor in 11 (4 with that crowding), and nothing in 14. With O₂ or O₃ as the only co-reactant, all 12 processes of Co, Cu, Ni and W really gave oxides, but it gave the metal in 7. It was off by a mean 122 K (23% of the absolute temperature; +89 K with its sign) in 11 lowest reported temperatures of growth, most of all on the nitrides, against 79 K for guessing their median. In 11 temperatures of decomposition, many only bounds and none on Cu or Ni, it was off by 264 K (51%; +264 K), or 135 K (26%; +84 K) with graphite, against 66 K. Those figures count as 650 °C the 2 that didn't grow below that, and the 7 that didn't decompose (1 with graphite)."], "members": [{"member": "CoSi(100)", "note": "With shared crowding, 0 K. At 300 °C rev-vdW-DF2 favours solid C after CoCp(CO)2, by 1.27 eV an atom; and C after Si2Cl6, by 1.41 eV an atom. The model keeps such atoms on top, for another dose to remove, so a real film may be less pure, or that solid. At 225 °C in RPBE the deposit's ratio of Si to Co is over an eighth off 1, so some or all of it is another silicide or the metal, though it counts as CoSi. Any metal from the precursor by itself grows at this compound face's rates, though it would soon cover the face, so such growth may be false. The precursor's carbon has no sink in the model's main runs, so any that stays shuts the face, and limits the growth by assumption. A lack of deposition by the precursor alone, or a window's upper end, is therefore no sign that it's stable. In the other limit, if its carbon can also become graphite with no barrier, which may be too easy, the precursor alone first goes on depositing at 425 °C in rev-vdW-DF2. Only bare C atoms and chains become graphite, so any other fragments can jam the face, and delay that by over 100 K. ", "rev-vdW-DF2": 25.0, "optB88-vdW": 0.0, "RPBE": 25.0}, {"member": "CoSi₂(110)", "note": "As the precursor lands, a ligand already lets go of much of its hold on the metal, so its binding includes that, and its first barriers aren't those of the whole molecule. Whether a search finds such a form is partly chance, and can make similar precursors' binding differ by over 2 eV. The precursor's carbon has no sink in the model's main runs, so any that stays shuts the face, and limits the growth by assumption. A lack of deposition by the precursor alone, or a window's upper end, is therefore no sign that it's stable. In the other limit, if its carbon can also become graphite with no barrier, which may be too easy, the precursor alone first goes on depositing at 450 °C in rev-vdW-DF2. Only bare C atoms and chains become graphite, so any other fragments can jam the face, and delay that by over 100 K. At 250 °C in RPBE, where no growth is given, Co starts to deposit within 200 more cycles, though perhaps not as the pure film. A functional was run so long at one temperature at most, so growth may start late at others too.", "rev-vdW-DF2": 0.0, "optB88-vdW": 0.0, "RPBE": 0.0}, {"member": "CoSi₂(111)", "note": "Any metal from the precursor by itself grows at this compound face's rates, though it would soon cover the face, so such growth may be false. The precursor's carbon has no sink in the model's main runs, so any that stays shuts the face, and limits the growth by assumption. A lack of deposition by the precursor alone, or a window's upper end, is therefore no sign that it's stable. In the other limit, if its carbon can also become graphite with no barrier, which may be too easy, the precursor alone first goes on depositing at 375 °C in rev-vdW-DF2. Only bare C atoms and chains become graphite, so any other fragments can jam the face, and delay that by over 100 K.", "rev-vdW-DF2": 0.0, "optB88-vdW": 0.0, "RPBE": 0.0}]}]}